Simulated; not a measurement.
{"formula": "SrAu6Si2", "space_group": "P4/mmm", "property": "plasma frequency and Fermi velocity", "method": {"name": "r²SCAN", "program": "The DFT code and BoltzTraP2 26.3.1", "known_error": "In our tests on 28 metals, its plasma frequencies missed the measured ones by 13% in the median and were mostly too high, most of all in the magnets Fe and FeSn, at 1.7 and 2.6 times the measured."}, "notes": ["BoltzTraP2 interpolated the bands from 300 irreducible k-points. The sums over the Fermi surface are at 300 K, without spin–orbit coupling. The plasma frequency is Drude's, unscreened. All electrons are taken to have one mean free path λ, which isn't calculated. Correlations that make electrons heavier are left out."], "values": {"plasma_frequency_eV": 5.21, "rms_fermi_velocity_1e5_m_per_s": 8.49, "resistivity_times_mean_free_path_1e-16_ohm_m2": 16.2, "lowest_plasma_frequency_eV": 4.04, "highest_plasma_frequency_eV": 5.71, "resistivity_times_mean_free_path_along_best_axis_1e-16_ohm_m2": 13.9, "resistivity_times_mean_free_path_along_worst_axis_1e-16_ohm_m2": 24.0}, "structure": {"cell": {"a": 4.502, "c": 8.397}, "sites": [["Sr", "1a", 0, 0, 0], ["Au", "1b", 0, 0, 0.5], ["Au", "1d", 0.5, 0.5, 0.5], ["Au", "4i", 0, 0.5, 0.2792], ["Si", "2h", 0.5, 0.5, 0.1467]], "relaxed_in": "r²SCAN", "starting_structure": "a guess, made by putting other elements into a known structure and scaling its cell"}, "ground_state": {"method": "r²SCAN", "program": "dft", "energy_above_hull_meV_per_atom": 19, "magnetic_order": "none"}, "notes_on_the_results": {"notes": ["The plasma frequency is 5.71 eV in the ab plane and 4.04 along c, with a root mean square of 5.21. On their own k-mesh, these sums have 0.27 states per eV and atom at the Fermi level.", "The resistivity times λ is 13.9 × 10⁻¹⁶ Ω m² in the ab plane and 24.0 along c, with a harmonic mean of 16.2."]}, "run_times": {"this_property": ["r²SCAN single point with band energies (9 atoms, 294 k-points, bands at 54 k-points): 18 s on 4 vCPUs (AMD EPYC).", "r²SCAN single point with band energies, 4 runs (9 atoms, 294 k-points): from 8 s (bands at 300 k-points) to 13 s (bands at 320 k-points) on 16 vCPUs (AMD EPYC), summing to 42 s.", "BoltzTraP2, band interpolation and Boltzmann transport, 3 runs (9 atoms, 5 bands): from 11 s (126 irreducible k-points) to 13 s (300 irreducible k-points) on 4 vCPUs (AMD EPYC), summing to 37 s.", "Together these used 15 vCPU-minutes."]}}